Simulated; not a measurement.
{"material": "F-43m ZnTe(100) on I-42m Cu₂CdGeTe₄(001)", "family": "junctions of semiconductors and insulators", "design": {"substrate": "Cu2CdGeTe4", "film": "ZnTe", "fit": 1}, "method": "One abrupt interface between two stoichiometric slabs in vacuum, at 0 K, with the film strained to the substrate. Indices are on the axes of each space group's standard setting. Each crystal was relaxed beforehand in r²SCAN+rVV10 in VASP. The learned potential PET-MAD ranked its faces and endings, and with D3 chose the arrangement, and but for magnetic metals and some other magnets set the film's thinning and inner displacements and each slab's far face, which DFT holds as they are. r²SCAN+rVV10 in our DFT code (PAW, 480 eV, dipole correction) relaxed up to 6 Å on each side of the interface, and the same atoms of each slab alone, for up to three pairs of endings. The values are those of the pair with the highest work of separation less the cost of its two cuts, which is the potential's less what the bare slabs gain in DFT. Band edges are those of the unstrained bulk crystals in HSE06, plus any spin–orbit shift from r²SCAN in VASP, lined up by the atoms' potentials in each slab's middle, and followed to the interface along any field there.", "check_against_measurements": {"summary": "The valence offsets were compared with published measurements on 103 pairs, whatever face was measured, and the conduction offsets on 40, many of them derived from measured gaps. They were 0.91 and 0.93 eV off (root mean square). Half of the valence offsets were within 0.38 eV, but 19 missed by over 1 eV, and the worst by 3.9 eV. Sorted afterwards, those with a face that is said to be made neutral by a partly filled plane, or with a warning of a field, did no better than predicting no change, and those with a gap of over 6 eV were about 1.2 eV off. The work and the dipole are unchecked. About a fifth of the library was added after this comparison: most of its magnets, ordered alloys and semimetals, every crystal of over 24 atoms, and those with Pr, Nd or a noble gas.", "properties": {"valence offset": {"bar": "missed, with a mean error in a change of 0.92 eV, against a bar of 0.35 and 1.76 for predicting no change", "least_change_taken_as_resolved": "0.95 eV"}, "conduction offset": {"bar": "missed, with a mean error in a change of 0.70 eV, against a bar of 0.35 and 1.42 for predicting no change", "least_change_taken_as_resolved": "0.95 eV"}}}, "warnings": ["Spin–orbit coupling may close or invert Cu₂CdGeTe₄'s gap, which these edges don't allow for, so they may be out by a few tenths of an eV.", "Nothing tests how far the two crystals would react in time, or whether this interface could be grown. Other faces, endings or oxygen contents can give very different values."], "caution": "Some of these results are doubtful; see the notes after them.", "substrate": {"formula": "Cu2CdGeTe4", "space_group": "I-42m", "lattice_lengths_A": [6.153, 6.153, 11.938], "face": "(001)", "cells_in_the_ending": 1, "outer_planes_before_relaxing": "Cu, Te₂ at 1.3 Å, CdGe at 3.0 Å (the cut goes through a plane of Cu₂, and leaves it partly filled, with Cu)", "on_the_relaxed_bare_face": "each element's outermost atom lies at a depth of 0.0 Å for Cu, 0.1 Å for Te, 1.6 Å for Cd and 1.8 Å for Ge", "hse06_gap_eV": 0.53, "r2scan_rvv10_gap_without_spin_orbit_coupling_eV": 0.16, "spin_orbit_coupling_included": true, "bare_ionisation_energy_eV": 4.84, "bare_electron_affinity_eV": 4.31}, "film": {"formula": "ZnTe", "space_group": "F-43m", "lattice_lengths_A": [6.085, 6.085, 6.085], "face": "(100)", "cells_in_the_ending": 2, "outer_planes_before_relaxing": "Zn, Te₂ at 1.5 Å", "on_the_relaxed_bare_face": "each element's outermost atom lies at a depth of 0.0 Å for Zn and 0.0 Å for Te", "note": "The lattice lengths are the unstrained crystal's, and the bare levels the strained film's.", "hse06_gap_eV": 2.03, "r2scan_rvv10_gap_without_spin_orbit_coupling_eV": 1.83, "spin_orbit_coupling_included": true, "bare_ionisation_energy_eV": 5.2, "bare_electron_affinity_eV": 3.17}, "fit": "2 cells of ZnTe(100) on 1 of Cu₂CdGeTe₄(001), with [001] along [100], in 37.9 Å² and 56 atoms; the film is strained by +1.1% and +1.1% in the plane and −1.2% along its normal", "values": {"valence_offset_eV": 0.19, "conduction_offset_eV": 1.7, "work_of_separation_J_per_m2": 0.91, "shortest_distance_across_A": 2.56, "interface_dipole_eV": 0.56, "alignment": "staggered (type II), with the lower conduction edge in Cu₂CdGeTe₄ and the higher valence edge in ZnTe"}, "standard_errors": {}, "definitions": {"valence_offset_eV": "The film's valence edge less the substrate's.", "conduction_offset_eV": "The film's conduction edge less the substrate's.", "work_of_separation_J_per_m2": "The energy to part the interface into two relaxed slabs, with the film still strained.", "shortest_distance_across_A": "The shortest distance between an atom of the substrate and one of the film.", "interface_dipole_eV": "How far joining raises the film's levels against the substrate's, from where a common vacuum level puts them."}, "search": ["the learned potential PET-MAD, with D3's dispersion, relaxed 32 placings of 2 pairs of endings, and has a work of separation of 0.94 J/m² for this one", "Cu₂CdGeTe₄ ends, before relaxing and in one cell of its face, in Cu, Te₂ at 1.3 Å, CdGe at 3.0 Å (the cut goes through a plane of Cu₂, and leaves it partly filled, with Cu)", "ZnTe(100) is made neutral by a partly filled outer plane, and ends, before relaxing and in 2 cells of its face, in Zn, Te₂ at 1.5 Å"], "other_endings": ["in the same DFT with ZnTe ending in Te, Zn₂ at 1.5 Å, which ranks 0.85 J/m² behind: valence offset −1.83 eV, conduction offset −0.33 eV, dipole −0.50 eV and work of separation 0.30 J/m², with a bare ionisation energy of 6.17 eV for ZnTe and Te–Cu nearest across (its joined cell's furthest atom, of Cu, moved 0.80 Å; less sure, for charge in r²SCAN's own bands and a rearranged bare slab)"], "bonding": "shortest distance across 2.56 Å (Te–Cu, the film's atom first); contacts within 1.17 times their covalent radii and 0.7 Å of both atoms' shortest: Te–Cu 5.3 per nm² at 2.56 Å, Zn–Te 5.3 per nm² at 2.68 Å", "structure": {"cell_A": [[6.153, 0.0, 0.0], [0.0, 6.153, 0.0], [0.0, 0.0, 53.76]], "symbols": "Cu Te Te Cd Ge Te Te Cu Cu Te Te Cd Ge Te Te Cu Cu Te Te Cd Ge Te Te Cu Cu Te Te Cd Ge Te Te Cu Zn Te Te Zn Zn Te Te Zn Zn Te Te Zn Zn Te Te Zn Zn Te Te Zn Zn Te Te Zn", "substrate_atoms": 32, "positions_from_the_learned_potential_A": [[3.08, 0.03, 7.27], [1.26, 4.59, 7.32], [4.93, 1.58, 7.31], [3.07, 3.07, 8.89], [6.15, 6.15, 9.0], [4.67, 4.69, 10.61], [1.47, 1.46, 10.61], [0.0, 3.08, 11.95], [3.08, 0.0, 11.95], [4.53, 1.63, 13.29], [1.63, 4.53, 13.29], [0.0, 0.0, 14.93], [3.08, 3.08, 14.93], [1.63, 1.63, 16.58], [4.53, 4.53, 16.58], [3.08, 0.0, 17.92], [0.0, 3.08, 17.92], [1.45, 4.7, 19.26], [4.7, 1.45, 19.26], [3.08, 3.08, 20.9], [0.0, 0.0, 20.9], [4.7, 4.7, 22.54], [1.45, 1.45, 22.54], [0.0, 3.08, 23.88], [3.08, 0.0, 23.88], [4.52, 1.63, 25.22], [1.64, 4.51, 25.22], [6.15, 6.14, 26.81], [3.08, 3.07, 26.89], [1.56, 1.62, 28.49], [4.59, 4.52, 28.49], [6.15, 3.07, 29.92], [6.14, 3.07, 46.49], [4.42, 4.79, 46.44], [1.72, 1.34, 46.45], [6.15, 6.14, 44.87], [3.07, 3.06, 44.87], [4.62, 1.53, 43.35], [1.52, 4.59, 43.35], [6.15, 3.06, 41.85], [3.07, 6.14, 41.85], [4.61, 4.6, 40.35], [1.53, 1.52, 40.35], [6.15, 6.14, 38.84], [3.07, 3.06, 38.84], [4.61, 1.52, 37.34], [1.53, 4.6, 37.34], [6.15, 3.06, 35.84], [3.07, 6.14, 35.84], [4.6, 4.59, 34.34], [1.55, 1.54, 34.34], [6.15, 6.14, 32.88], [3.07, 3.06, 32.81], [4.67, 1.53, 31.34], [1.48, 4.6, 31.34], [3.07, 6.15, 29.99]], "relaxed_positions_A": [[3.08, 0.03, 7.27], [1.26, 4.59, 7.32], [4.93, 1.58, 7.31], [3.07, 3.07, 8.89], [6.15, 6.15, 9.0], [4.67, 4.69, 10.61], [1.47, 1.46, 10.61], [0.0, 3.08, 11.95], [3.08, 0.0, 11.95], [4.53, 1.63, 13.29], [1.63, 4.53, 13.29], [0.0, 0.0, 14.93], [3.08, 3.08, 14.93], [1.63, 1.63, 16.58], [4.53, 4.53, 16.58], [3.08, 0.0, 17.92], [0.0, 3.08, 17.92], [1.45, 4.7, 19.26], [4.7, 1.45, 19.26], [3.08, 3.08, 20.9], [0.0, 0.0, 20.9], [4.7, 4.7, 22.54], [1.45, 1.45, 22.54], [0.0, 3.08, 23.88], [3.08, 0.0, 23.88], [4.52, 1.63, 25.22], [1.64, 4.51, 25.22], [6.15, 6.14, 26.81], [3.08, 3.07, 26.89], [1.56, 1.62, 28.49], [4.59, 4.52, 28.49], [6.15, 3.07, 29.92], [6.14, 3.07, 46.49], [4.42, 4.79, 46.44], [1.72, 1.34, 46.45], [6.15, 6.14, 44.87], [3.07, 3.06, 44.87], [4.62, 1.53, 43.35], [1.52, 4.59, 43.35], [6.15, 3.06, 41.85], [3.07, 6.14, 41.85], [4.61, 4.6, 40.35], [1.53, 1.52, 40.35], [6.15, 6.14, 38.84], [3.07, 3.06, 38.84], [4.61, 1.52, 37.34], [1.53, 4.6, 37.34], [6.15, 3.06, 35.84], [3.07, 6.14, 35.84], [4.6, 4.59, 34.34], [1.55, 1.54, 34.34], [6.15, 6.14, 32.88], [3.07, 3.06, 32.81], [4.67, 1.53, 31.34], [1.48, 4.6, 31.34], [3.07, 6.15, 29.99]], "largest_force_eV_per_A": 0.068}, "notes_on_the_results": {"known_limit": "Our DFT code often warns that a k-mesh, which is shifted off Γ, lacks the crystal's symmetry. For 107 bulk crystals with that warning, the HSE06 gaps were within 0.1 eV of VASP's. Its effect on the slabs is untested. ", "warnings": ["Cu₂CdGeTe₄'s bare levels, and so the dipole, are those of its partly filled plane, and may be far from a real surface's. So may the line-up, where the crystals hardly bond.", "ZnTe's bare levels, and so the dipole, are those of its partly filled plane, and may be far from a real surface's. So may the line-up, where the crystals hardly bond.", "Alone, the slab of Cu₂CdGeTe₄ has rearranged, moving an atom of Cu by 1.3 Å. Its bare levels are that slab's, and the work is measured against it.", "Alone, the slab of ZnTe has rearranged, moving an atom of Zn by 1.4 Å. Its bare levels are that slab's, and the work is measured against it."]}, "run_times": ["structure search with the learned potential PET-MAD and D3 (56 atoms): 173 s on 16 vCPUs (AMD EPYC).", "r²SCAN+rVV10 potentials and edges of a bulk crystal in our DFT code, 2 runs (2 to 8 atoms): 4 to 7 s each on 16 vCPUs (AMD EPYC).", "HSE06 band edges of a bulk crystal in our DFT code, 2 runs (2 to 8 atoms): 26 to 37 s each on 16 vCPUs (AMD EPYC, Intel Xeon).", "r²SCAN+rVV10 relaxation of a slab in our DFT code, 5 runs (24 to 56 atoms): 16 to 112 s each on 16 vCPUs (AMD EPYC).", "r²SCAN+rVV10 single point of a slab in our DFT code, 5 runs (24 to 56 atoms): 11 to 127 s each on 16 vCPUs (AMD EPYC, Intel Xeon)."]}